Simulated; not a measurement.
{"formula": "Ba6AsPo2I3", "space_group": "C2/m", "property": "Bader charges", "method": {"name": "r²SCAN+rVV10, with Bader's analysis of the density", "program": "our DFT code", "known_error": "In our tests on over 100 crystals, our DFT code's and VASP's mean charges of an element differed by 0.01 e in the median, and by about 0.3 e at most, in perchlorates, where our DFT code's match a calculation with all the electrons."}, "notes": ["A Bader charge is not an oxidation state: in a salt it's usually smaller, and in an alloy it also counts how the atoms share the space.", "Our own script averages the atoms' charges, and gives any maximum of the density on a bond between two like atoms of a non-metal or metalloid to those atoms.", "Electrons between the atoms, as in an electride, count as an atom's unless the density has a maximum there.", "The values leave out spin–orbit coupling.", "The remaining notes are on the crystal's structure and ground state.", "Nearly all the compounds of Po from which the hull is built are copies of like elements' compounds, so a missing competing phase is likelier than usual."], "structure": {"cell": {"a": 8.609, "b": 14.875, "c": 8.498, "beta": 109.66}, "sites": [["Ba", "4i", 0.2337, 0, 0.7679], ["Ba", "8j", 0.2314, 0.1562, 0.2271], ["As", "2a", 0, 0, 0], ["Po", "4g", 0, 0.3345, 0], ["I", "2d", 0, 0.5, 0.5], ["I", "4h", 0, 0.1743, 0.5]], "relaxed_in": "r²SCAN+rVV10", "starting_structure": "a guess, made by putting other elements into another crystal's structure, with its cell estimated from like compounds, by learned potentials and a fit to DFT's volumes"}, "values": {"mean_charges_e": {"Ba": 1.28, "As": -1.98, "Po": -1.45, "I": -0.93}, "mean_basin_volumes_Å3": {"Ba": 31.1, "As": 48.6, "Po": 57.7, "I": 53.9}}, "ground_state": {"method": "r²SCAN+rVV10", "program": "our DFT code", "energy_above_hull_meV_per_atom": 2, "magnetic_order": "none"}, "run_times": {"this_property": ["Our DFT code, r²SCAN+rVV10 single point with Bader charges (12 atoms, 192 k-points): 79 s on 16 vCPUs (Intel Xeon)."]}}